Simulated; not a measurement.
{"film": "amorphous In–Ga oxide (In:Ga = 3:1)", "defect": "one added O", "series": "Added O atoms in amorphous In–Ga oxide (In:Ga = 3:1), from site to site", "method": "Plane-wave PAW DFT in our DFT code, at the one k-point (¼, ¼, ¼) and at the film's own fixed lattice. r²SCAN found the structures, with the middle of a smooth cutoff at 330 eV in the searches and then at 540 eV. HSE06, DD-PBE0 and HISS are single points at those structures, at 510 eV. DD-PBE0 has 1/ε∞ = 0.255 of exact exchange, by the film's calculated ε∞, and HISS is a double range-separated hybrid. An even number of electrons was relaxed without spin, and then tested for a lower magnetic state in r²SCAN, but in the hybrids only at a peroxide's saddles with a narrow gap. \"HSE06, relaxed\" is no single point, but has each structure converged again in HSE06. At each charge DFT relaxed starting structures about the site. Where a first round of those gave a form of the wanted sort, with an even number of electrons, a learned potential proposed more. The lowest form of that sort was taken, which needn't be the lowest in the cell. Where hops were searched, it then settled, step by step, into any lower minimum that it reaches with its charge kept, either over less than 0.2 eV or, if that minimum is no hop away, by a way no higher than its lowest hop. The film wasn't annealed about it. At −2 the added O is an oxide ion like the rest, and is taken to be the one that is left over when all O are matched to the perfect film's sites by the least movement. At 0 two O are bonded, as a peroxide. The first starts lay within about 3.5 Å of the chosen O, and were followed wherever they relaxed to. The charge −1, which has one hole within 4.2 Å of the added O, was searched from their forms. A single hole counts as trapped if two atoms have at least 0.45 of its spin in r²SCAN, by Hirshfeld's moments. r²SCAN tends to spread a hole, and to distort the film too little about it. It may find none where a hybrid would, and the hybrids' single points may bind one too weakly. That, or a missed form, would make the correlation energy U too low. So a hole was also relaxed in HSE06 directly, with the metals pushed back from one O near the defect, and the spin set there. It began from r²SCAN's lowest minimum, or from the form with no hole, and r²SCAN's starts may include its result. In \"HSE06, relaxed\", levels and comparisons between sites take the lower of the two forms, unless that hole went over 4.2 Å away. Where it's over 0.1 eV the lower, those comparisons leave out the other methods' values that involve this charge, as a film's means always do. They leave out those values in every method where HSE06's hole didn't stay at the defect, and r²SCAN's lies over 0.2 eV above one that spread or went elsewhere. A hop moves the defect by over 1.5 Å, or changes which anions are bonded to each other. It keeps its charge all the way, and in r²SCAN has a barrier back of at least 0.15 eV. Ways on which the charge leaves for a band weren't aimed at, and don't count. An oxide ion often moves by pushing on the next, so any O within 3 Å of it may make that move. But where the spare's own place moves no more than 1.5 Å, it's called a rearrangement, and isn't ranked among the ion's hops. A peroxide's paths were searched without spin, so a lower one on which its two holes part would be missed. A hop's barrier is r²SCAN's highest saddle over the start, with no zero-point energy or correction for images. Where it has several, those within 0.1 eV of that one were tested too, and some lower ones, as where its prefactor is large. So was every saddle at which a peroxide's bond is over 1.6 Å long, or shared with a third O, as the hybrids raise those. Its rate adds the waiting time over any of them that lengthens the wait by a quarter or more in some method. An untested one may still be the slowest. A rate is along that one way, and counts no time in any minimum but the start. A hop's end may fall further. A single hop may be undone, so these aren't the activation energies of diffusion. Climbing-image nudged elastic bands (NEBs) ran towards the likeliest neighbouring minima. A saddle was sought at each hump, and any that converged was relaxed down both sides, until saddles, or NEBs with no hump, joined the two ends, or a few rounds had run. The lowest hops found are given, with each sort of end in turn. Rates are from harmonic transition-state theory with quantum modes and no thermal expansion, times Skodje and Truhlar's tunnelling factor for a parabolic barrier. A prefactor is one saddle's rate divided by exp(−barrier/kT), so it includes the zero-point energy, which the barrier leaves out. Every method's rate has r²SCAN's prefactor, in which any other mode within 15 cm⁻¹ of zero counts as 15. The modes are the whole cell's, at the lower cutoff. Structures and charges are r²SCAN's. A way that was still unjoined after a few rounds of NEBs was dropped, unless those put it under every joined hop, in which case more were run. In, Ga and Zn count as bonded to O, F or N within 2.65, 2.35 and 2.5 Å, and to Cl within 0.35 more. Two anions are bonded within 2.1 Å, or 2.3 with Cl. A metal's count of O leaves out an added O₂. Its bond to O is broken or made if it passes that length by 0.15 Å on both sides.", "film's_making": "The film is modelled by 8 cubic, periodic and stoichiometric cells of 180 atoms, with no surface and no hydrogen of their own. A learned potential cooled each from a melt, at 10 K/ps from 1,900 to 700 K, at no pressure. r²SCAN relaxed the cells to zero pressure, though a cube keeps a shear stress of about 1 GPa, and aged them: it put a vacancy (neutral, and +2) or a proton at each O, or a hydride beside each metal atom, relaxed, undid that and relaxed again, and kept any form that was over 0.04 eV lower with no O–O or metal–metal bond. A wider search can still find lower ones. A sputtered or ALD film isn't made so, and its structure may differ.", "known_errors": "At 14 sites of seven such defects in two compositions, r²SCAN's search was repeated with about twice the starts and paths. Two, of F and Cl in an O's place, found lower starts and hadn't ended. Of the others' 14 lowest barriers, eight stayed within 0.05 eV, and six fell, by 3 to 23%, so a lower hop is often missed. Converged again in cells four times as large, in r²SCAN at the lower cutoff, 13 barriers moved by 0.06 eV (root mean square; 4% of their mean), and one of them by about 20%. Another, which moves 26 atoms, didn't converge there. At the same structures, 94 r²SCAN barriers, none of them O₂'s, differed in VASP by 0.05 eV (root mean square; 4% of their mean), and the oxide ion's by 9%. Against the RPA at the same structures, 131 barriers of F, Cl, N₂ and the oxide ion differed by 8% in r²SCAN, 4% in HSE06, 5% in DD-PBE0 and 14% in HISS (root mean squares, over their mean of 1.3 eV). But 31 of a peroxide were on average 5% under the RPA's in r²SCAN, and 28% over it in HSE06, 33% in DD-PBE0 and 55% in HISS. These defects' prefactors weren't tested, and nor was the harmonic approximation.", "lab_check": "We know of no measured barrier or rate that is surely this defect's, so these values are unchecked.", "cell": {"atoms": "In54 Ga18 O108", "side_Å": 13.36, "film's_density_g/cm³": 6.51}, "site": "cell 2, site 144, an O that was chosen at random, apart from its cell's others", "charges": [{"charge": "−2", "start": {"it_is": "an oxide ion", "its_anions": [{"atom": "O", "its_metals_(and_how_many_O_each_has)": "In at 2.04 Å (6 O), In at 2.07 Å (6 O), In at 2.15 Å (5 O)", "Bader_charge_e": -1.29}]}, "other_charges'_lowest_forms,_with_electrons_at_the_conduction_edge": {"0": {"away_Å": 2.5, "over_this_start,_with_that_move_but_no_barrier_eV": {"r²SCAN": 0.86, "HSE06": 1.33, "DD-PBE0": 1.99, "HISS": 2.51, "HSE06, relaxed": 1.39}}, "−1": {"away_Å": 0.4, "over_this_start,_with_that_move_but_no_barrier_eV": {"r²SCAN": 0.8, "HSE06": 1.26, "DD-PBE0": 1.59, "HISS": 1.85, "HSE06, relaxed": 1.29}}}, "search": "22 relaxations at neighbouring places, 18 NEBs and 17 saddles, some of which may be the same", "hops": [{"hop": "the spare oxide ion moves on", "the_spare's_place_moves,_whichever_O_takes_it,_by_Å": 4.44, "saddles_on_the_way": 1, "film's_change": {"furthest_move": "O by 1.80 Å", "move_over_0.5_Å": "6 O", "bonds_broken": "5 In–O", "bonds_made": "5 In–O"}, "saddle": {"its_unstable_mode_moves_most": "O", "moving_O's_metals": "In at 2.05 Å (5 O), In at 2.22 Å (6 O), In at 2.45 Å (7 O), In at 2.48 Å (6 O)", "atoms_within_3.5_Å_of_the_moving_O_xyz": "O 0.00 0.00 0.00; In -0.99 -1.64 -0.73; In -0.55 1.16 1.82; O 0.45 2.37 0.07; In -1.14 1.69 -1.37; In 2.13 1.22 -0.38; In 1.59 -1.25 1.77; O -0.25 -0.95 2.59; O -2.59 -1.28 0.77; O 2.98 -0.56 0.33; O 0.80 -2.84 -0.84; O -2.19 2.08 0.73; O 2.07 0.30 -2.32; O -2.73 0.32 -1.54; O -0.52 -1.72 -2.91", "imaginary_wavenumber_cm⁻¹": 127}, "end": {"it_is": "an oxide ion", "its_anions": [{"atom": "O", "its_metals_(and_how_many_O_each_has)": "In at 2.06 Å (6 O), In at 2.08 Å (5 O), In at 2.14 Å (6 O)", "Bader_charge_e": -1.27}]}, "end_over_the_start_eV": {"r²SCAN": 0.17, "HSE06": 0.34, "DD-PBE0": 0.35, "HISS": 0.5, "HSE06, relaxed": 0.33}, "barrier_eV": {"r²SCAN": 0.77, "HSE06": 0.99, "DD-PBE0": 0.99, "HISS": 1.25, "HSE06, relaxed": 0.99}, "barrier's_range_across_methods": {"eV": 0.48, "percent_of_their_mean": 48}, "zero-point_change_eV": -0.09, "rates": {"100 °C": {"prefactor_THz": 670.0, "log10_of_the_rate_per_second": {"r²SCAN": 4.4, "HSE06": 1.5, "DD-PBE0": 1.4, "HISS": -2.1, "HSE06, relaxed": 1.5}, "range_in_decades": 6.5}, "250 °C": {"prefactor_THz": 500.0, "log10_of_the_rate_per_second": {"r²SCAN": 7.3, "HSE06": 5.2, "DD-PBE0": 5.1, "HISS": 2.6, "HSE06, relaxed": 5.2}, "range_in_decades": 4.6}, "400 °C": {"prefactor_THz": 440.0, "log10_of_the_rate_per_second": {"r²SCAN": 8.9, "HSE06": 7.3, "DD-PBE0": 7.2, "HISS": 5.3, "HSE06, relaxed": 7.3}, "range_in_decades": 3.6}}}, {"hop": "the spare oxide ion moves on", "the_spare's_place_moves,_whichever_O_takes_it,_by_Å": 4.91, "saddles_on_the_way": 1, "film's_change": {"furthest_move": "O by 2.09 Å", "move_over_0.5_Å": "7 O and 3 In", "bonds_broken": "6 In–O", "bonds_made": "10 In–O and 2 Ga–O"}, "saddle": {"its_unstable_mode_moves_most": "O", "moving_O's_metals": "Ga at 1.96 Å (5 O), In at 2.02 Å (6 O), In at 2.11 Å (6 O), In at 2.57 Å (6 O)", "atoms_within_3.5_Å_of_the_moving_O_xyz": "O 0.00 0.00 0.00; Ga -0.91 1.61 0.66; In -1.07 -0.38 -1.67; In 1.94 0.36 0.74; O 0.98 -1.34 1.91; O 0.53 1.48 2.00; O -1.78 1.55 -0.95; In 0.87 -2.42 -0.03; O 2.40 -1.16 -0.78; O -0.38 -2.39 -1.73; In -0.47 -0.21 2.95; O -2.13 0.87 1.97; O 2.47 1.43 -1.06; O -2.83 -1.31 -0.80; O 1.00 -0.53 -3.23", "imaginary_wavenumber_cm⁻¹": 41}, "end": {"it_is": "an oxide ion", "its_anions": [{"atom": "O", "its_metals_(and_how_many_O_each_has)": "Ga at 1.88 Å (5 O), In at 2.05 Å (5 O), In at 2.07 Å (6 O)", "Bader_charge_e": -1.28}]}, "end_over_the_start_eV": {"r²SCAN": 0.56, "HSE06": 0.77, "DD-PBE0": 0.78, "HISS": 1.1, "HSE06, relaxed": 0.78}, "barrier_eV": {"r²SCAN": 0.85, "HSE06": 1.09, "DD-PBE0": 1.1, "HISS": 1.4, "HSE06, relaxed": 1.06}, "barrier's_range_across_methods": {"eV": 0.55, "percent_of_their_mean": 50}, "zero-point_change_eV": -0.11, "rates": {"100 °C": {"prefactor_THz": 170.0, "log10_of_the_rate_per_second": {"r²SCAN": 2.8, "HSE06": -0.4, "DD-PBE0": -0.6, "HISS": -4.6, "HSE06, relaxed": 0.0}, "range_in_decades": 7.4}, "250 °C": {"prefactor_THz": 110.0, "log10_of_the_rate_per_second": {"r²SCAN": 5.9, "HSE06": 3.6, "DD-PBE0": 3.5, "HISS": 0.6, "HSE06, relaxed": 3.9}, "range_in_decades": 5.3}, "400 °C": {"prefactor_THz": 94.0, "log10_of_the_rate_per_second": {"r²SCAN": 7.6, "HSE06": 5.8, "DD-PBE0": 5.8, "HISS": 3.5, "HSE06, relaxed": 6.1}, "range_in_decades": 4.1}}}], "barriers_of_the_other_hops_that_were_found,_in_r²SCAN_at_the_lower_cutoff_eV": [1.46, 1.8, 2.02, 2.42], "notes": ["r²SCAN's search also met a minimum 0.23 eV under the start, with the defect 4.4 Å away and 12 of the atoms moved by over 0.5 Å."]}, {"charge": "0", "start": {"it_is": "a peroxide ion", "bonds": ["O–O at 1.458 Å"], "its_anions": [{"atom": "O", "its_metals_(and_how_many_O_each_has)": "In at 2.23 Å (6 O), In at 2.24 Å (6 O)", "Bader_charge_e": -0.68}, {"atom": "O", "its_metals_(and_how_many_O_each_has)": "In at 2.07 Å (6 O), In at 2.17 Å (6 O)", "Bader_charge_e": -0.68}]}, "other_charges'_lowest_forms,_with_electrons_at_the_conduction_edge": {"−1": {"away_Å": 2.7, "over_this_start,_with_that_move_but_no_barrier_eV": {"r²SCAN": -0.06, "HSE06": -0.07, "DD-PBE0": -0.4, "HISS": -0.66, "HSE06, relaxed": -0.1}}, "−2": {"away_Å": 2.5, "over_this_start,_with_that_move_but_no_barrier_eV": {"r²SCAN": -0.86, "HSE06": -1.33, "DD-PBE0": -1.99, "HISS": -2.51, "HSE06, relaxed": -1.39}}}, "search": "36 relaxations at neighbouring places, 20 NEBs and 23 saddles, some of which may be the same", "hops": [{"hop": "the O–O bond passes to another pair of O", "saddles_on_the_way": 1, "film's_change": {"furthest_move": "O by 1.51 Å", "move_over_0.5_Å": "2 O and 2 In", "bonds_broken": "2 In–O and 1 Ga–O", "bonds_made": "2 In–O"}, "saddle": {"its_unstable_mode_moves_most": "O", "bonds": ["O–O at 1.811 Å", "O–O at 1.944 Å"], "its_anions": [{"atom": "O", "its_metals_(and_how_many_O_each_has)": "In at 2.10 Å (6 O), In at 2.11 Å (5 O), In at 2.18 Å (5 O)", "Bader_charge_e": -0.99}, {"atom": "O", "its_metals_(and_how_many_O_each_has)": "In at 2.10 Å (6 O), In at 2.17 Å (6 O), In at 2.19 Å (6 O)", "Bader_charge_e": -1.05}, {"atom": "O", "its_metals_(and_how_many_O_each_has)": "In at 2.15 Å (5 O), In at 2.30 Å (6 O)", "Bader_charge_e": -0.6}], "moving_O's_metals": "In at 2.15 Å (5 O), In at 2.30 Å (6 O)", "atoms_within_3.5_Å_of_the_moving_O_xyz": "O 0.00 0.00 0.00; O 1.08 -1.05 -1.00; O -1.47 1.13 0.58; In 0.53 -1.16 1.73; In 0.27 2.26 0.31; O 0.87 1.88 -1.79; O -1.01 -2.50 0.96; In -0.35 -2.47 -1.59; In 1.60 0.03 -2.74; O -2.02 -1.32 -2.09; O -1.17 -0.55 2.94; O 1.56 0.22 2.92; O 2.23 -2.23 1.17", "imaginary_wavenumber_cm⁻¹": 336}, "end": {"it_is": "a peroxide ion", "bonds": ["O–O at 1.462 Å"], "its_anions": [{"atom": "O", "its_metals_(and_how_many_O_each_has)": "In at 2.18 Å (5 O), In at 2.20 Å (6 O), In at 2.27 Å (5 O)", "Bader_charge_e": -0.75}, {"atom": "O", "its_metals_(and_how_many_O_each_has)": "In at 2.15 Å (5 O), In at 2.26 Å (6 O)", "Bader_charge_e": -0.64}]}, "end_over_the_start_eV": {"r²SCAN": 0.4, "HSE06": 0.34, "DD-PBE0": 0.34, "HISS": 0.21, "HSE06, relaxed": 0.41}, "barrier_eV": {"r²SCAN": 0.94, "HSE06": 1.21, "DD-PBE0": 1.23, "HISS": 1.4, "HSE06, relaxed": 1.3}, "barrier's_range_across_methods": {"eV": 0.46, "percent_of_their_mean": 38}, "zero-point_change_eV": 0.0, "rates": {"100 °C": {"prefactor_THz": 17.0, "log10_of_the_rate_per_second": {"r²SCAN": 0.6, "HSE06": -3.2, "DD-PBE0": -3.4, "HISS": -5.6, "HSE06, relaxed": -4.3}, "range_in_decades": 6.2}, "250 °C": {"prefactor_THz": 17.0, "log10_of_the_rate_per_second": {"r²SCAN": 4.2, "HSE06": 1.5, "DD-PBE0": 1.4, "HISS": -0.2, "HSE06, relaxed": 0.7}, "range_in_decades": 4.4}, "400 °C": {"prefactor_THz": 17.0, "log10_of_the_rate_per_second": {"r²SCAN": 6.2, "HSE06": 4.1, "DD-PBE0": 4.0, "HISS": 2.8, "HSE06, relaxed": 3.5}, "range_in_decades": 3.5}}}], "barriers_of_the_other_hops_that_were_found,_in_r²SCAN_at_the_lower_cutoff_eV": [1.19, 1.4, 1.47, 1.58, 1.64, 1.69, 1.87], "notes": ["r²SCAN's search also met a minimum 0.16 eV under the start, with the defect 2.8 Å away and 3 of the atoms moved by over 0.5 Å.", "In r²SCAN, HSE06, DD-PBE0, HISS and relaxed HSE06, another charge's lowest form lies under the top of every hop that was found, so it may sooner change its charge in a film that has free electrons. Doing so in place may take more."]}], "note_on_the_runs": "A run of rough relaxations has up to four, with the time of all and the steps of the longest.", "run_times": ["rough r²SCAN relaxations of a search, in our DFT code, 15 runs (181 atoms): 240 to 1,274 s each on 4 vCPUs (AMD EPYC, Intel Xeon).", "rough r²SCAN bands, with their saddles and descents, in our DFT code, 38 runs (181 atoms): 360 to 4,582 s each on 4 vCPUs (AMD EPYC, Intel Xeon).", "r²SCAN saddle search and single point, in our DFT code, 3 runs (181 atoms): 436 to 1,238 s each on 8 vCPUs (Intel Xeon).", "single points in HSE06, DD-PBE0, HISS, with the search for lower states, in our DFT code, 6 runs (181 atoms): 756 to 1,696 s each on 16 vCPUs (AMD EPYC, Intel Xeon).", "HSE06 saddle search and single point, in our DFT code, 3 runs (181 atoms): 1,144 to 3,215 s each on 16 vCPUs (AMD EPYC).", "r²SCAN relaxation and single point, in our DFT code, 3 runs (181 atoms): 190 to 495 s each on 8 vCPUs (AMD EPYC, Intel Xeon).", "HSE06 relaxation and single point, in our DFT code, 3 runs (181 atoms): 626 to 887 s each on 16 vCPUs (AMD EPYC, Intel Xeon).", "the whole cell's rough r²SCAN force constants, by finite differences, in our DFT code, 5 runs (181 atoms): 217 to 262 s each on one H100."]}